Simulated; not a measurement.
{"formula": "Sr2CmNbO6", "space_group": "P2_1/c", "property": "orbital make-up of the electronic states", "method": {"name": "r²SCAN, with Löwdin's projections of the states", "program": "our DFT code", "known_error": "In our tests on 61 crystals, our DFT code and VASP agreed within 0.05 eV on a centre and 1 point on a share nine times in ten, but another choice of orbitals often changes a share by 10 to 60% of itself, and typically moves a centre by 0.1 eV, or by 0.3 for an early metal's d and 0.7 for a metal's p."}, "notes": ["Our DFT code projects the states on free atoms' orbitals, made orthogonal by Löwdin's method, and our own script averages over energy, so counts and shares are approximate.", "A shell's centre is the mean energy of the middle 80% of its filled states, over all its element's atoms, and its marks are the means around their 10% and 90% points. Its count includes its share of the bonds, so a formally empty shell has one too.", "What a shell has below the lowest energy that is counted, as in the 2s bands of N, O and F, is left out, so its count can be short.", "Energies are from the valence-band top, and states are counted down to −12 eV. A shell may have gaps between its marks, so its centre is a mean and needn't be a level. Weight in a distant band can pull a mark far out, and the centre too.", "In reality the 5f states of Cm are much changed by spin–orbit coupling and by correlation, which are left out, so their figures are only a rough guide.", "The shares of the highest filled and the lowest empty state are means over any states that are degenerate with them. Those within 0.3 eV can differ, since a flatter band nearby can outweigh that state.", "The rest of the states lies in shells that aren't named, such as most elements' outer s, or in no orbital, as between the atoms. Most metals' empty p shells aren't projected on, so their neighbours' counts and shares take in part of that weight.", "The empty d shell of Sr is projected on for the shares, and not for the counts.", "The d shells of Sr and Cm are wide enough to take in part of the neighbours' states, so their weight in the filled states can be too high.", "The remaining notes are on the crystal's structure and ground state.", "Nearly all the compounds of Cm from which the hull is built are copies of like elements' compounds, so a missing competing phase is likelier than usual.", "The gap in r²SCAN is typically 20 to 30% too narrow, by our tests.", "With spin–orbit coupling a gap in r²SCAN is usually too narrow, so it needn't be nearer the real one than the gap without.", "r²SCAN can choose the wrong magnetic order, or give one to a crystal that really has none."], "caution": "The crystal's structure or ground state is in some doubt; see the notes after the results.", "structure": {"cell": {"a": 5.855, "b": 5.987, "c": 10.168, "beta": 124.87}, "sites": [["Sr", "4e", 0.2602, 0.0438, 0.7491], ["Cm", "2a", 0, 0, 0], ["Nb", "2d", 0.5, 0, 0.5], ["O", "4e", 0.1778, 0.0327, 0.2704], ["O", "4e", 0.272, 0.6884, 0.0462], ["O", "4e", 0.3683, 0.2258, 0.0527]], "relaxed_in": "r²SCAN", "starting_structure": "a guess, made by putting other elements into another crystal's structure, with its cell estimated from like compounds, by learned potentials and a fit to DFT's volumes"}, "values": {"filled_shells": {"Cm 6d": {"electrons_per_atom": 1.3, "centre_eV": -3.32, "lower_mark_eV": -4.7, "upper_mark_eV": -2.0}, "Cm 5f": {"electrons_per_atom": 7.1, "centre_eV": -0.84, "lower_mark_eV": -2.4, "upper_mark_eV": -0.1}, "Nb 4d": {"electrons_per_atom": 2.5, "centre_eV": -4.28, "lower_mark_eV": -4.8, "upper_mark_eV": -3.2}, "O 2p": {"electrons_per_atom": 5.0, "centre_eV": -2.74, "lower_mark_eV": -4.5, "upper_mark_eV": -1.4}}, "shares_within_0.3_eV_of_the_valence_band_top_percent": {"Cm 5f": 66, "O 2p": 29, "Nb 4d": 2, "Sr 4d": 1, "the rest": 2}, "shares_within_0.3_eV_of_the_conduction_band_bottom_percent": {"Nb 4d": 64, "Cm 6d": 16, "O 2p": 10, "Sr 4d": 5, "Cm 5f": 2, "the rest": 3}, "shares_of_the_highest_filled_state_percent": {"Cm 5f": 60, "O 2p": 36, "Sr 4d": 1, "the rest": 2}, "shares_of_the_lowest_empty_state_percent": {"Nb 4d": 64, "Cm 6d": 21, "O 2p": 7, "Sr 4d": 5, "the rest": 3}}, "ground_state": {"method": "r²SCAN", "program": "our DFT code", "energy_above_hull_meV_per_atom": 0, "magnetic_order": "antiferromagnetic"}, "notes_on_the_results": {"notes": ["The remaining notes are on the crystal's structure and ground state.", "The ground state's band edges weren't searched for again with spin–orbit coupling, so its gap with that may be too wide."]}, "run_times": {"this_property": ["Our DFT code, r²SCAN single point with density of states, 2 runs (40 atoms, 45 k-points, 360-point k-mesh for the density of states, spin-polarised): 4.4 to 12 min each on 16 vCPUs.", "Of these, the runs added for the analysis of the shells (methods run: r²SCAN) used 3.1 vCPU-hours.", "Of these, the runs added for the analysis of the band edges (methods run: r²SCAN) used 70 vCPU-minutes.", "A calculation may also rest on runs that weren't added for it."]}}